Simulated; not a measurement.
{"material": "Im-3 IrSb₃(110) on P-4m2 CdZnTe₂(100) [zincblende (110)]", "family": "junctions of semiconductors and insulators", "design": {"substrate": "CdZnTe2", "film": "IrSb3", "fit": 1}, "method": "One abrupt interface between two stoichiometric slabs in vacuum, at 0 K, with the film strained to the substrate. Indices are on the axes of each space group's standard setting. Each crystal was relaxed beforehand in r²SCAN+rVV10 in VASP. The learned potential PET-MAD ranked its faces and endings, and with D3 chose the arrangement, and but for magnetic metals and some other magnets set the film's thinning and inner displacements and each slab's far face, which DFT holds as they are. r²SCAN+rVV10 in our DFT code (PAW, 480 eV, dipole correction) relaxed up to 6 Å on each side of the interface, and the same atoms of each slab alone, for up to three pairs of endings. The values are those of the pair with the highest work of separation less the cost of its two cuts, which is the potential's less what the bare slabs gain in DFT. A further search with PET-MAD and D3 then tried IrSb₃(110) with further neutral cuts. Its best pair of endings was relaxed in the same way, with its next if that was within 0.5 J/m², unless the potential put them over 1.5 J/m² behind the first search's best. They're ranked against single points of the first search's leading pair on that build, whose relaxed bare substrate they use where they share it. In that ranking the cuts' costs are from the bare slabs' DFT energies. Any lead of under 0.4 J/m² then counts as a tie, as does one against a further pair that rests on the cost of a slab whose two faces are unlike. Band edges are those of the unstrained bulk crystals in HSE06, plus any spin–orbit shift, lined up by the atoms' potentials in each slab's middle, and followed to the interface along any field there. The spin–orbit shifts of CdZnTe₂ and IrSb₃ are from r²SCAN in VASP.", "check_against_measurements": {"summary": "The valence offsets were compared with published measurements on 103 pairs, whatever face was measured, and the conduction offsets on 40, many of them derived from measured gaps. They were 0.91 and 0.93 eV off (root mean square). Half of the valence offsets were within 0.38 eV, but 19 missed by over 1 eV, and the worst by 3.9 eV. Sorted afterwards, those with a face that is said to be made neutral by a partly filled plane, or with a warning of a field, did no better than predicting no change, and those with a gap of over 6 eV were about 1.2 eV off. The work and the dipole are unchecked. About a fifth of the library was added after this comparison: most of its magnets, ordered alloys and semimetals, every crystal of over 24 atoms, and those with Pr, Nd or a noble gas.", "properties": {"valence offset": {"bar": "missed, with a mean error in a change of 0.92 eV, against a bar of 0.35 and 1.76 for predicting no change", "least_change_taken_as_resolved": "0.95 eV"}, "conduction offset": {"bar": "missed, with a mean error in a change of 0.70 eV, against a bar of 0.35 and 1.42 for predicting no change", "least_change_taken_as_resolved": "0.95 eV"}}}, "warnings": ["Under this face, CdZnTe₂'s ordered cell has planes with unlike shares of Cd and Zn, where a random alloy's are alike. So its bare levels and the values belong to this ordering and ending, and needn't be the alloy's.", "CdZnTe₂ is a small ordered cell, which stands for a crystal whose mixed atoms are usually disordered. Its gap and band edges may differ from a random one's by a few tenths of an eV.", "Nothing tests how far the two crystals would react in time, or whether this interface could be grown. Other faces, endings or oxygen contents can give very different values."], "caution": "Some of these results are doubtful; see the notes after them.", "substrate": {"formula": "CdZnTe2", "space_group": "P-4m2", "lattice_lengths_A": [4.431, 4.431, 6.381], "face": "(100)", "cells_in_the_ending": 1, "outer_planes_before_relaxing": "ZnTe, CdTe at 2.2 Å", "on_the_relaxed_bare_face": "each element's outermost atom lies at a depth of 0.0 Å for Te, 0.8 Å for Zn and 2.3 Å for Cd", "hse06_gap_eV": 1.53, "r2scan_rvv10_gap_without_spin_orbit_coupling_eV": 1.37, "spin_orbit_coupling_included": true, "bare_ionisation_energy_eV": 5.42, "bare_electron_affinity_eV": 3.89}, "film": {"formula": "IrSb3", "space_group": "Im-3", "lattice_lengths_A": [9.291, 9.291, 9.291], "face": "(110)", "cells_in_the_ending": 1, "outer_planes_before_relaxing": "Sb₂, Ir₂Sb₂ at 1.1 Å, Sb₂ at 2.1 Å", "on_the_relaxed_bare_face": "each element's outermost atom lies at a depth of 0.0 Å for Sb and 1.3 Å for Ir", "note": "The lattice lengths are the unstrained crystal's, and the bare levels the strained film's.", "hse06_gap_eV": 0.7, "r2scan_rvv10_gap_without_spin_orbit_coupling_eV": 0.43, "spin_orbit_coupling_included": true, "bare_ionisation_energy_eV": 4.73, "bare_electron_affinity_eV": 4.03}, "fit": "1 cell of IrSb₃(110) on 2 of CdZnTe₂(100), with [1-11] along [011], in 56.5 Å² and 104 atoms; the film is strained by −2.9% and −4.6% in the plane and +3.1% along its normal", "values": {"valence_offset_eV": 0.87, "conduction_offset_eV": 0.04, "work_of_separation_J_per_m2": null, "shortest_distance_across_A": 2.68, "interface_dipole_eV": null, "alignment": "between types I and II, as the two conduction edges are nearly level"}, "standard_errors": {"work_of_separation_J_per_m2": null, "valence_offset_eV": 0.14, "conduction_offset_eV": 0.14, "interface_dipole_eV": null, "shortest_distance_across_A": 0.09}, "definitions": {"valence_offset_eV": "The film's valence edge less the substrate's.", "conduction_offset_eV": "The film's conduction edge less the substrate's.", "work_of_separation_J_per_m2": "The energy to part the interface into two relaxed slabs, with the film still strained.", "shortest_distance_across_A": "The shortest distance between an atom of the substrate and one of the film.", "interface_dipole_eV": "How far joining raises the film's levels against the substrate's, from where a common vacuum level puts them.", "standard_errors": "Rough allowances for tied endings, a field in a slab, charge in r²SCAN's bands or a semimetal's gap on the k-mesh. They aren't statistical, and leave out the method's own error."}, "search": ["CdZnTe₂ ends, before relaxing and in one cell of its face, in ZnTe, CdTe at 2.2 Å", "IrSb₃ ends, before relaxing and in one cell of its face, in Sb₂, Ir₂Sb₂ at 1.1 Å, Sb₂ at 2.1 Å", "CdZnTe₂'s indices are on its ordered cell's axes, and its (100) is the (110) face of its parent zincblende"], "other_endings": null, "bonding": "shortest distance across 2.68 Å (Sb–Zn, the film's atom first); contacts within 1.17 times their covalent radii and 0.7 Å of both atoms' shortest: Sb–Zn 5.3 per nm² at 2.68–2.96 Å, Ir–Te 3.5 per nm² at 2.71 Å", "structure": {"cell_A": [[4.431, 6.381, 0.0], [-4.431, 6.381, 0.0], [0.0, 0.0, 61.44]], "symbols": "Cd Te Zn Te Cd Te Zn Te Cd Te Zn Te Cd Te Zn Te Cd Te Zn Te Cd Te Zn Te Cd Te Zn Te Cd Te Zn Te Cd Te Zn Te Cd Te Zn Te Sb Sb Sb Ir Ir Sb Sb Sb Sb Sb Sb Ir Ir Sb Sb Sb Sb Sb Sb Ir Ir Sb Sb Sb Sb Sb Sb Ir Ir Sb Sb Sb Sb Sb Sb Ir Ir Sb Sb Sb Sb Sb Sb Ir Ir Sb Sb Sb Sb Sb Sb Ir Ir Sb Sb Sb Sb Sb Sb Ir Ir Sb Sb Sb", "substrate_atoms": 40, "positions_from_the_learned_potential_A": [[-0.0, 12.3, 7.61], [2.21, 4.46, 6.89], [2.21, 3.23, 9.19], [-0.0, 1.75, 9.25], [0.0, 0.0, 11.46], [2.22, 4.65, 11.46], [2.22, 3.19, 13.67], [-0.0, 1.73, 13.67], [0.0, 0.0, 15.89], [2.22, 4.65, 15.89], [2.22, 3.19, 18.1], [-0.0, 1.73, 18.1], [0.0, 0.0, 20.32], [2.22, 4.65, 20.32], [-2.21, 9.52, 22.45], [0.01, 1.7, 22.57], [-4.37, 6.39, 24.84], [2.22, 4.79, 24.51], [2.21, 3.38, 26.65], [0.11, 1.79, 26.99], [-0.0, 5.92, 7.61], [-2.22, 4.46, 6.89], [-2.22, 3.23, 9.19], [-0.0, 8.13, 9.25], [0.0, 6.38, 11.46], [-2.22, 4.65, 11.46], [2.22, 9.57, 13.67], [0.0, 8.11, 13.67], [0.0, 6.38, 15.89], [-2.22, 4.65, 15.89], [2.22, 9.57, 18.1], [0.0, 8.11, 18.1], [0.0, 6.38, 20.32], [-2.22, 4.65, 20.32], [2.21, 9.53, 22.5], [-0.01, 8.08, 22.57], [-0.06, 6.39, 24.84], [-2.21, 4.62, 24.74], [-2.22, 3.27, 26.95], [-0.11, 8.18, 26.99], [-2.2, 4.34, 54.55], [-0.72, 8.39, 54.47], [0.73, 2.01, 54.46], [0.12, 10.54, 53.18], [-0.1, 4.16, 53.18], [-3.65, 6.54, 52.26], [-0.75, 6.54, 52.27], [2.23, 4.2, 52.11], [0.84, 9.62, 50.95], [-0.81, 3.24, 50.95], [2.23, 6.12, 50.0], [0.02, 7.41, 49.89], [0.0, 1.03, 49.89], [-2.2, 8.68, 49.85], [-0.82, 5.23, 48.8], [-3.59, 5.22, 48.8], [2.23, 4.2, 47.8], [-0.76, 1.99, 47.58], [0.77, 8.36, 47.57], [0.01, 4.24, 46.51], [0.01, 10.62, 46.51], [0.78, 6.48, 45.45], [3.69, 6.49, 45.45], [-2.2, 4.27, 45.23], [0.85, 3.24, 44.23], [-0.82, 9.63, 44.22], [-2.2, 6.17, 43.18], [0.01, 1.05, 43.13], [0.01, 7.43, 43.13], [2.23, 8.68, 43.07], [3.61, 5.23, 42.02], [0.84, 5.22, 42.03], [-2.2, 4.2, 41.02], [-0.76, 8.37, 40.8], [0.77, 1.98, 40.8], [0.01, 10.62, 39.74], [0.01, 4.24, 39.74], [-3.65, 6.48, 38.68], [-0.74, 6.49, 38.68], [2.23, 4.27, 38.46], [0.85, 9.62, 37.45], [-0.82, 3.25, 37.45], [2.23, 6.17, 36.41], [0.01, 7.43, 36.35], [0.01, 1.05, 36.35], [-2.2, 8.68, 36.3], [-0.82, 5.23, 35.25], [-3.59, 5.22, 35.26], [2.23, 4.2, 34.25], [-0.76, 1.99, 34.03], [0.77, 8.36, 34.02], [0.01, 4.24, 32.98], [0.01, 10.62, 32.98], [0.79, 6.48, 31.89], [3.66, 6.48, 31.9], [-2.2, 4.41, 31.72], [0.83, 3.2, 30.72], [-0.81, 9.58, 30.71], [-2.21, 6.32, 29.71], [-0.07, 1.03, 29.58], [0.08, 7.41, 29.58], [2.22, 8.93, 29.5], [-0.76, 11.45, 28.56], [0.78, 5.07, 28.56]], "relaxed_positions_A": [[-0.0, 12.3, 7.61], [2.21, 4.46, 6.89], [2.21, 3.23, 9.19], [-0.0, 1.75, 9.25], [0.0, 0.0, 11.46], [2.22, 4.65, 11.46], [2.22, 3.19, 13.67], [0.0, 1.73, 13.67], [0.0, 0.0, 15.89], [2.22, 4.65, 15.89], [2.22, 3.19, 18.1], [0.0, 1.73, 18.1], [0.0, 0.0, 20.32], [2.22, 4.65, 20.32], [-2.22, 9.51, 22.45], [0.0, 1.69, 22.57], [-4.38, 6.37, 24.85], [2.21, 4.76, 24.52], [2.21, 3.33, 26.66], [0.09, 1.8, 26.98], [-0.0, 5.92, 7.61], [-2.22, 4.46, 6.89], [-2.22, 3.23, 9.19], [-0.0, 8.13, 9.25], [0.0, 6.38, 11.46], [-2.22, 4.65, 11.46], [2.22, 9.57, 13.67], [0.0, 8.11, 13.67], [0.0, 6.38, 15.89], [-2.22, 4.65, 15.89], [2.22, 9.57, 18.1], [0.0, 8.11, 18.1], [0.0, 6.38, 20.32], [-2.22, 4.65, 20.32], [2.21, 9.53, 22.51], [-0.0, 8.07, 22.57], [-0.05, 6.37, 24.85], [-2.21, 4.62, 24.73], [-2.22, 3.26, 26.96], [-0.09, 8.18, 26.98], [-2.21, 4.36, 54.56], [-0.72, 8.42, 54.47], [0.73, 2.04, 54.46], [0.12, 10.57, 53.19], [-0.11, 4.18, 53.18], [-3.65, 6.57, 52.27], [-0.76, 6.57, 52.27], [2.22, 4.22, 52.11], [0.83, 9.65, 50.96], [-0.82, 3.27, 50.96], [2.22, 6.15, 50.01], [0.02, 7.44, 49.89], [-0.0, 1.06, 49.89], [-2.21, 8.71, 49.86], [-0.83, 5.26, 48.8], [-3.59, 5.25, 48.81], [2.22, 4.23, 47.8], [-0.76, 2.02, 47.58], [0.77, 8.39, 47.57], [0.01, 4.27, 46.52], [0.01, 10.65, 46.52], [0.78, 6.51, 45.45], [3.68, 6.52, 45.46], [-2.2, 4.3, 45.23], [0.84, 3.27, 44.23], [-0.82, 9.66, 44.23], [-2.21, 6.2, 43.18], [0.01, 1.07, 43.13], [0.01, 7.46, 43.13], [2.23, 8.71, 43.08], [3.6, 5.26, 42.03], [0.84, 5.25, 42.03], [-2.21, 4.23, 41.03], [-0.76, 8.4, 40.81], [0.77, 2.01, 40.8], [0.01, 10.65, 39.74], [0.01, 4.27, 39.74], [-3.65, 6.51, 38.68], [-0.75, 6.52, 38.68], [2.23, 4.3, 38.46], [0.84, 9.65, 37.46], [-0.82, 3.28, 37.45], [2.22, 6.2, 36.41], [0.01, 7.46, 36.36], [0.01, 1.07, 36.36], [-2.2, 8.71, 36.3], [-0.83, 5.26, 35.25], [-3.59, 5.25, 35.26], [2.22, 4.23, 34.25], [-0.76, 2.02, 34.03], [0.77, 8.39, 34.03], [0.02, 4.26, 32.98], [-0.0, 10.64, 32.98], [0.79, 6.5, 31.9], [3.65, 6.51, 31.9], [-2.21, 4.45, 31.73], [0.83, 3.22, 30.71], [-0.82, 9.6, 30.71], [-2.21, 6.3, 29.61], [-0.08, 1.04, 29.58], [0.09, 7.42, 29.58], [2.22, 8.95, 29.55], [-0.74, 11.47, 28.52], [0.76, 5.09, 28.52]], "largest_force_eV_per_A": 0.062}, "notes_on_the_results": {"warnings": ["Alone, the slab of IrSb₃ has states deep in its gap, as a face that isn't fully reconstructed does. Its bare levels, the dipole and the work may therefore be far from a real surface's, and so may the line-up where the crystals hardly bond.", "The joined cell has next to no gap in r²SCAN, so the offsets depend on how the states there are filled.", "Another arrangement ties with the reported one, so its values could have come first.", "A pair of endings that didn't go on to DFT is about as low in the potential, and the standard errors don't allow for it.", "The comparison with measurements was made on an earlier build than this pair's runs, and wasn't repeated on theirs."], "why_null": "Values of work_of_separation_J_per_m2, other_endings and interface_dipole_eV that aren't known to be sound are left out."}, "run_times": ["structure search with the learned potential PET-MAD and D3 (104 atoms): 172 s on 16 vCPUs (AMD EPYC).", "r²SCAN+rVV10 potentials and edges of a bulk crystal in our DFT code, 2 runs (4 to 16 atoms): 5 to 8 s each on 16 vCPUs (AMD EPYC).", "HSE06 band edges of a bulk crystal in our DFT code, 2 runs (4 to 16 atoms): 8 to 13 s each on 16 vCPUs (AMD EPYC).", "r²SCAN+rVV10 relaxation of a slab in our DFT code, 5 runs (40 to 104 atoms): 27 to 414 s each on 16 vCPUs (Intel Xeon).", "r²SCAN+rVV10 single point of a slab in our DFT code, 5 runs (40 to 104 atoms): 35 to 380 s each on 16 vCPUs (AMD EPYC, Intel Xeon).", "structure search with the learned potential PET-MAD and D3 (104 atoms): 305 s on 16 vCPUs (AMD EPYC).", "r²SCAN+rVV10 single point of a slab in our DFT code, 5 runs (64 to 104 atoms): 72 to 446 s each on 16 vCPUs (AMD EPYC, Intel Xeon).", "r²SCAN+rVV10 single point of a slab in our DFT code, 2 runs (40 atoms): 74 to 171 s each on 8 vCPUs (AMD EPYC, Intel Xeon).", "potentials and band edges of a bulk crystal in our DFT code, in r²SCAN+rVV10, 2 runs (4 to 16 atoms): 4 to 7 s each on 16 vCPUs (AMD EPYC, Intel Xeon).", "r²SCAN+rVV10 relaxation of a slab in our DFT code, 2 runs (104 atoms): 135 to 165 s each on 16 vCPUs (AMD EPYC).", "r²SCAN+rVV10 relaxation of a slab in our DFT code, 2 runs (40 to 64 atoms): 143 to 206 s each on 8 vCPUs (AMD EPYC, Intel Xeon).", "energies of bare slabs, with their faces cut and relaxed, in the learned potential PET-MAD with D3, 2 runs (64 atoms): 28 to 29 s each on 4 vCPUs (Intel Xeon).", "HSE06 band edges of CdZnTe₂, at listed points and over the zone, in our DFT code (4 atoms): 14 s on 16 vCPUs (Intel Xeon).", "HSE06 band edges of IrSb₃, at listed points and over the zone, in our DFT code (16 atoms): 13 s on 16 vCPUs (AMD EPYC)."]}